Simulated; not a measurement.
{"formula": "YRhSbO", "space_group": "P4/nmm", "property": "orbital make-up of the electronic states", "method": {"name": "r²SCAN, with Löwdin's projections of the states", "program": "our DFT code", "known_error": "In our tests on 61 crystals, our DFT code and VASP agreed within 0.05 eV on a centre and 1 point on a share nine times in ten, but another choice of orbitals often changes a share by 10 to 60% of itself, and typically moves a centre by 0.1 eV, or by 0.3 for an early metal's d and 0.7 for a metal's p."}, "notes": ["Our DFT code projects the states on free atoms' orbitals, made orthogonal by Löwdin's method, and our own script averages over energy, so counts and shares are approximate.", "A shell's centre is the mean energy of the middle 80% of its filled states, over all its element's atoms, and its marks are the means around their 10% and 90% points. Its count includes its share of the bonds, so a formally empty shell has one too.", "What a shell has below the lowest energy that is counted, as in the 2s bands of N, O and F, is left out, so its count can be short.", "Energies are from the Fermi level, and states are counted down to −12 eV, or −17 for Sb 5s. A shell may have gaps between its marks, so its centre is a mean and needn't be a level. Weight in a distant band can pull a mark far out, and the centre too.", "Densities of states are of both spins, and are converged to about 5%, except beside narrow peaks and in dips. Those at the Fermi level are averaged over about 0.1 eV, so beside a steep edge they take in its tail.", "The rest of the states lies in shells that aren't named, such as most elements' outer s, or in no orbital, as between the atoms. Most metals' empty p shells aren't projected on, so their neighbours' counts and shares take in part of that weight.", "The d shell of Y is wide enough to take in part of the neighbours' states, so its weight in the filled states and at the Fermi level can be too high.", "These states are calculated without spin–orbit coupling, which would split Sb 5p."], "structure": {"origin_choice": 2, "cell": {"a": 4.1, "c": 8.706}, "sites": [["Y", "2c", 0.25, 0.25, 0.3843], ["Rh", "2a", 0.75, 0.25, 0], ["Sb", "2c", 0.25, 0.25, 0.8214], ["O", "2b", 0.75, 0.25, 0.5]], "relaxed_in": "r²SCAN", "starting_structure": "a guess, made by putting other elements into a known structure and scaling its cell"}, "values": {"filled_shells": {"Y 4d": {"electrons_per_atom": 1.4, "centre_eV": -5.13, "lower_mark_eV": -7.7, "upper_mark_eV": -1.7}, "Rh 4d": {"electrons_per_atom": 8.4, "centre_eV": -3.25, "lower_mark_eV": -5.3, "upper_mark_eV": -1.7}, "Sb 5s": {"electrons_per_atom": 1.6, "centre_eV": -10.59, "lower_mark_eV": -11.4, "upper_mark_eV": -6.2}, "Sb 5p": {"electrons_per_atom": 3.4, "centre_eV": -4.07, "lower_mark_eV": -6.0, "upper_mark_eV": -1.3}, "O 2p": {"electrons_per_atom": 4.9, "centre_eV": -5.24, "lower_mark_eV": -6.3, "upper_mark_eV": -4.0}}, "states_at_the_fermi_level_per_eV_per_atom": 0.44, "mean_states_per_eV_per_atom_in_ranges_from_the_fermi_level": {"−1.5 to 0 eV": 0.2, "−0.3 to 0 eV": 0.26, "0 to 0.3 eV": 0.76, "0 to 1.5 eV": 0.48}, "shares_at_the_fermi_level_percent": {"Rh 4d": 50, "Sb 5p": 28, "Y 4d": 11, "O 2p": 3, "the rest": 8}, "states_at_the_fermi_level_per_eV_per_atom_of_its_element": {"Y 4d": 0.19, "Rh 4d": 0.87, "Sb 5s": 0.005, "Sb 5p": 0.5, "O 2p": 0.049}}, "ground_state": {"method": "r²SCAN", "program": "our DFT code", "energy_above_hull_meV_per_atom": 99, "magnetic_order": "none"}, "notes_on_the_results": {"notes": ["Within 1.5 eV of the Fermi level the density of states, per eV and atom and averaged over about 0.1 eV, is highest (0.86) at +0.15 eV. It stays above half of that from −0.03 to +0.88 eV. Within 1.5 eV of the Fermi level it is lowest (0.14) at −0.80 eV."]}, "run_times": {"this_property": ["Our DFT code, r²SCAN single point with density of states (8 atoms, 324 k-points, 2,048-point k-mesh for the density of states): 14 s on 16 vCPUs (AMD EPYC)."]}}